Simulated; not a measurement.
{"formula": "EuY2Si3O10", "space_group": "P-1", "property": "magnetic ground state among collinear orders", "method": {"name": "r²SCAN", "program": "dft", "known_error": "On compounds whose moments are Eu's in our tests, it told rightly whether a magnet has a net moment or is an antiferromagnet in 40 of 65, gave a net moment to 25 of the 51 antiferromagnets, and gave moments to all 6 that have no magnetic order. Its competing phases and elements may have used any of our builds. Put on one zero, their energies agreed within 0.13 meV per atom in nine of ten, but about one magnetic run in fifty ended in another state."}, "notes": ["The moments are spins alone, and a site's is that within a sphere whose radius is about 0.4 of its atom's shortest bond.", "r²SCAN can make the volume of a compound of divalent Eu 5% too small.", "r²SCAN puts europium's filled 4f states too high, so the real gap may be much wider than r²SCAN's."], "caution": "Some of these results are doubtful; see the notes after them.", "structure": {"cell": {"a": 6.762, "b": 6.897, "c": 9.276, "alpha": 72.27, "beta": 86.42, "gamma": 87.89}, "sites": [["Eu", "2i", 0.1005, 0.4122, 0.3146], ["Y", "2i", 0.34, 0.2371, 0.6887], ["Y", "2i", 0.3617, 0.7468, 0.9933], ["Si", "2i", 0.1655, 0.861, 0.3319], ["Si", "2i", 0.1719, 0.2287, 0.0401], ["Si", "2i", 0.3781, 0.755, 0.6272], ["O", "2i", 0.0294, 0.2759, 0.6165], ["O", "2i", 0.0329, 0.7071, 0.0397], ["O", "2i", 0.1139, 0.0874, 0.2183], ["O", "2i", 0.2434, 0.8903, 0.4865], ["O", "2i", 0.2669, 0.5451, 0.7147], ["O", "2i", 0.3186, 0.4001, 0.0644], ["O", "2i", 0.3223, 0.1035, 0.9539], ["O", "2i", 0.3306, 0.7441, 0.2505], ["O", "2i", 0.3857, 0.8936, 0.7409], ["O", "2i", 0.412, 0.2959, 0.4465]], "relaxed_in": "r²SCAN", "starting_structure": "a guess, made by putting other elements into another crystal's structure, and relaxing or resizing it with learned potentials"}, "values": {"magnetic_order": "ferromagnetic", "kind_of_order_is_decided_in_this_method": false, "net_moment_μB_per_formula_unit": 7.0, "magnetisation_T": 0.4, "site_moments_μB": {"Eu": 6.75}, "list_of_orders": [{"order": "parallel spins", "energy_meV_per_magnetic_atom": 0}, {"order": "spins opposed in none of the Eu–Eu pairs at 4.12 Å, none at 5.83 Å, all at 6.76 Å and none at 6.90 Å", "energy_meV_per_magnetic_atom": 0.1}, {"order": "spins opposed in none of the Eu–Eu pairs at 4.12 Å, half at 5.83 Å, none at 6.76 Å and all at 6.90 Å", "energy_meV_per_magnetic_atom": 0.1}, {"order": "spins opposed in none of the Eu–Eu pairs at 4.12 Å, half at 5.83 Å, none at 6.76 Å and none at 6.90 Å", "energy_meV_per_magnetic_atom": 0.1}, {"order": "spins opposed in all of the Eu–Eu pairs at 4.12 Å, half at 5.83 Å, none at 6.76 Å and none at 6.90 Å", "energy_meV_per_magnetic_atom": 0.2}]}, "ground_state": {"method": "r²SCAN", "program": "dft", "energy_above_hull_meV_per_atom": 0}, "notes_on_the_results": {"notes": ["By their coarse meshes of k-points, the list's energies can be several meV off.", "The lowest orders that were compared lie within 1 meV per magnetic atom of each other, so in this method the crystal would order only below about 10 K, if at all, unless other pairs of spins couple more strongly.", "The magnetic order is undecided, since the lowest states are too close to rank with confidence. One of them has opposed spins and no net moment, and the values are for another.", "This is the lowest state found from 16 collinear starts. The list's distances and energies, per Eu, are from rougher runs with fewer k-points, on the structure relaxed from parallel spins. The gap depends on the order: in r²SCAN and on the same k-points, another state, with opposed spins and no net moment, has a gap that is 0.07 eV wider. The list leaves out further states, from +0.1 up."]}}